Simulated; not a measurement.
{"formula": "Ba3LaScS6", "space_group": "R-3c", "property": "Bader charges", "method": {"name": "r²SCAN+rVV10, with Bader's analysis of the density", "program": "our DFT code", "known_error": "In our tests on over 100 crystals, our DFT code's and VASP's mean charges of an element differed by 0.01 e in the median, and by about 0.3 e at most, in perchlorates, where our DFT code's match a calculation with all the electrons."}, "notes": ["A Bader charge is not an oxidation state: in a salt it's usually smaller, and in an alloy it also counts how the atoms share the space.", "Our own script averages the atoms' charges, and gives any maximum of the density on a bond between two like atoms of a non-metal or metalloid to those atoms.", "The remaining notes are on the crystal's structure and ground state.", "The gap in r²SCAN+rVV10 is typically 20 to 30% too narrow, by our tests."], "structure": {"cell": {"a": 12.09, "c": 14.207}, "sites": [["Ba", "18e", 0.3749, 0, 0.25], ["La", "6a", 0, 0, 0.25], ["Sc", "6b", 0, 0, 0], ["S", "36f", 0.0241, 0.1827, 0.3899]], "relaxed_in": "r²SCAN+rVV10", "starting_structure": "a guess, made by putting other elements into another crystal's structure, and relaxing or resizing it with learned potentials"}, "values": {"mean_charges_e": {"Ba": 1.49, "La": 1.86, "Sc": 1.86, "S": -1.36}, "mean_basin_volumes_Å3": {"Ba": 26.6, "La": 22.3, "Sc": 10.0, "S": 31.3}}, "ground_state": {"method": "r²SCAN+rVV10", "program": "our DFT code", "energy_above_hull_meV_per_atom": 0, "magnetic_order": "none"}, "run_times": {"this_property": ["Our DFT code, r²SCAN+rVV10 single point with Bader charges (22 atoms, 80 k-points): 14 s on 16 vCPUs (AMD EPYC)."]}}